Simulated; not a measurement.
{"formula": "BaV2P2", "space_group": "I4/mmm", "property": "magnetic ordering temperature, exchange couplings and magnons", "method": {"name": "r²SCAN linear response, with a classical Monte Carlo", "program": "The DFT code and UppASD 6.0.2"}, "notes": ["The spins are turned slightly, with all the electrons free to relax, and the energy is mapped on E = −Σ J e·e over pairs of unit vectors, so a positive J favours parallel spins.", "The Curie–Weiss temperature is much rougher than an ordering temperature, and can have the wrong sign where couplings compete.", "A coupling's neighbours are the number of such pairs that an atom of its first site has, on average."], "caution": "Some of these results are doubtful; see the notes after them.", "values": {"neel_temperature_K": 233, "mean_field_temperature_K": 309, "curie_weiss_temperature_K": -407, "model_keeps_the_order": true, "magnon_bandwidth_meV": 208, "fastest_magnon_speed_km_per_s": 110, "slowest_magnon_speed_km_per_s": 49, "mean_spins_with_what_they_induce_μB": {"V": 1.1}, "chief_couplings": [{"pair": "V–V", "distance_Å": 2.72, "neighbours": 4, "spins": "half opposed", "J_meV": -13.2}, {"pair": "V–V", "distance_Å": 3.85, "neighbours": 4, "spins": "opposed", "J_meV": -7.9}, {"pair": "V–V", "distance_Å": 5.45, "neighbours": 2, "spins": "parallel", "J_meV": 7.9}, {"pair": "V–V", "distance_Å": 5.45, "neighbours": 2, "spins": "parallel", "J_meV": 4.5}, {"pair": "V–V", "distance_Å": 6.09, "neighbours": 8, "spins": "half opposed", "J_meV": -1.5}, {"pair": "V–V", "distance_Å": 6.82, "neighbours": 2, "spins": "opposed", "J_meV": -4.7}, {"pair": "V–V", "distance_Å": 8.61, "neighbours": 4, "spins": "opposed", "J_meV": -1.4}, {"pair": "V–V", "distance_Å": 8.61, "neighbours": 4, "spins": "opposed", "J_meV": -0.9}]}, "structure": {"cell": {"a": 3.85, "c": 13.638}, "sites": [["Ba", "2a", 0, 0, 0], ["V", "4d", 0, 0.5, 0.25], ["P", "4e", 0, 0, 0.3558]], "relaxed_in": "r²SCAN", "starting_structure": "a guess, made by putting other elements into another crystal's structure, and relaxing or resizing it with learned potentials"}, "ground_state": {"method": "r²SCAN", "program": "dft", "energy_above_hull_meV_per_atom": 25, "magnetic_order": "antiferromagnetic"}, "notes_on_the_results": {"notes": ["In this calculation it is a metal.", "All of one atom's couplings add up to: V +85.4 meV. In such a sum each counts as positive where it favours this order. The model fades them out between 12 and 24 Å, and each sum is of the faded ones, though the chief couplings are given whole. Pairs that the crystal's symmetry relates have different couplings in this order, which no Heisenberg model on a rigid lattice would give. One cause may be that the order strains the cell, so that the pairs' lengths differ from those listed by up to 0.02 Å. The couplings are therefore averaged for all but the magnons, and then add up to: V +79.8 meV. In the model, parallel spins lie 93 meV per spin above this order, with the structure held.", "In the model this order is stable against every small turn, so no spiral, canting or other order lies lower.", "Moments this small change their size as they turn, which the model leaves out, so the temperatures may be wrong by a factor of two or more. Couplings that oppose this order cancel 38% of those that favour it. The Monte Carlo's figure is sensitive to errors in that share.", "The magnons are from linear spin-wave theory without anisotropy. The higher magnons would be broadened by the electrons' spin flips. The model holds these small moments at a fixed size, so its magnons may be far off.", "The response is on a k-mesh of 540 points, with a smearing of 0.1 eV.", "A metal's distant couplings converge slowly. In our test on 142 metals of up to 16 atoms, by the force theorem, a k-mesh 1.5 times as fine, with the couplings faded out by 36 Å, changed the mean-field temperature by a median 1%. It changed those stiffnesses and magnon speeds that we would give as values by a median 3%, and one in ten by over 14%, and it reversed the order's stability against small turns in 9 of the metals.", "The remaining notes are on the crystal's structure and ground state.", "Only some starts reach its moments, and DFT often gives such a metal moments that the real one lacks, so this one's may not be real.", "In its magnetic order, a distortion strains the crystal by up to 0.3%, which is averaged out in the structure that is given."]}, "run_times": {"this_property": ["r²SCAN single point (10 atoms, 72 k-points, spin-polarised, light settings): 6 s on 4 vCPUs (AMD EPYC).", "r²SCAN single point with exchange couplings (10 atoms, 540 k-points, spin-polarised): 7.8 min on 8 vCPUs (Intel Xeon).", "UppASD, classical Heisenberg Monte Carlo temperature scan with the model's ground state and spin waves (4 spins and 2,316 couplings per cell, supercells of some thousands of spins): 8.3 min on 2 vCPUs (AMD EPYC).", "Together these used 79 vCPU-minutes."]}}